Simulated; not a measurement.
{"property": "local vibrational modes of a defect", "host": "4H-SiC", "formula": "SiC", "defect": "O on a site of C paired with P on a site of C", "symbol": "O_C–P_C", "charge": "+1", "space_group_of_the_host": "P6_3mc", "series": ["Local modes of O on a site of C paired with another defect, in 4H-SiC", "Local modes of O_C–P_C in 4H-SiC, by charge", "Local modes of O_C–P_C(+1) across hosts"], "method": "Every value is calculated by DFT, and not measured, in the plane-wave PAW program VASP 6.6.1, and is in the meta-GGA r²SCAN unless it's under another method's name. The cell has 96 sites, on the lattice of r²SCAN in our DFT code, with one mean-value k-point, a cutoff of 500 eV and the PAW files C_GW_new, O_GW_new, P_GW and Si. Its charge has a uniform background, and its forces no correction for that. Each run began with a rough one in PBEsol, from neutral atoms, whose mismatch in charge can set off a BRMIX warning there. The form and spin that it starts from were the lowest at this charge in HSE06, in a search of many sites, shapes and spins in our DFT code, on an earlier build, in which this charge is stable for some Fermi levels. That leaves out states whose carrier spreads into the host's bands. Such a search misses a lower form in about 4% of cases. r²SCAN relaxed that start, and moved the light atom (O#1) by ±0.02 Å along three axes. The other force constants began as the perfect supercell's in r²SCAN, with guessed springs for new bonds. Those that a local mode needs were then calculated, by further moves along it, until at least 95% of it lay along calculated moves. That analysis is by our own code. To compare methods, the screened hybrid HSE06 and the GGAs PBEsol and RPBE were each set to relax the defect in that cell, and to move one light atom there along its stiffest axis. All keep that one lattice. Each method's own would change its values. There is no dispersion term, spin–orbit coupling, temperature or zero-point expansion of the lattice.", "lab_check": "For modes of heavier atoms, r²SCAN passed a check against 45 measured lines in semiconductors, with none in an oxide. It found no mode for one. Its harmonic values of the rest were 2.0% off on average and 9% at worst, and its changes between defects in one host were 8% off, with the right sign in 269 of the 270 that were over 3%. HSE06 was about 2% off, and PBEsol and RPBE 3 to 4% too low. Over both H and heavier atoms, 45 isotope shifts were 4.6% off. Most of the measured lines were read in abstracts, reviews and tables, and no mode in a gap of the host's bands was among them.", "known_error": "In 95 defects in oxides, nitrides and other crystals with wide gaps, a cell of about twice this size changed local modes by 0.5% on average and 2.6% at most, but for one that relaxed otherwise. A 2×2×2 k-mesh changed those of about 120 defects by 0.2% on average and 3% at most. Harder PAW files at 950 eV changed 115 defects' modes by 0.5% on average and 7% at most. Moving every atom changed three defects' by at most 0.2%. A mode near a band's edge can count as local in one cell and not in another, and one can be missed if it's weakly localised, above all in a gap, or if it lies mostly on a displaced neighbour. Under 1,000 cm⁻¹ HSE06's values, which come from its forces, are now and then rough. ", "definitions": "A local mode here lies outside the perfect crystal's phonon bands (over 1% above their top, or in a gap and 2.5% clear of them), and has at least 30% of its kinetic energy on the light atoms and their neighbours. The defect's other atoms may have modes of their own, which are given apart, and only where they were calculated and lie over 2% above the bands. The point group is that of the atoms within about 3 Å of the defect, to 0.05 Å. Modes that it makes degenerate are given as one, at their mean, since the cell's shape and its k-points can split them, and can lower the point group too. Wavenumbers are harmonic unless they're called anharmonic, and are for each element's commonest isotope. Whether a mode shows in infrared absorption or Raman scattering isn't calculated. A light atom's force constants and own wavenumbers are with every other atom held, along its three principal axes, and aren't lines of a spectrum. Its quartiles are those of the wavenumbers among which its kinetic energy along that axis is shared once all atoms move. Inside the host's bands these are rough, since they rest mostly on the perfect crystal's force constants, and are no sharp lines. A small v is a vacancy.", "structure_in_r²SCAN": {"shape": "One O lies 0.70 Å from a 4-fold site of C, with 2 Si at 1.68 Å. One P lies on a 4-fold site of C, with 4 Si at 2.16 to 2.24 Å. Those two atoms are 2.95 Å apart. Of the host's other atoms, these have drawn together: Si–Si from 3.08 to 2.51 Å.", "point_group": "C1", "atoms_Å": {"O#1": "0.000 0.000 0.000", "Si#2": "1.179 -0.700 0.968", "Si#3": "-0.390 0.199 -1.625", "P#4": "0.883 2.783 0.433"}, "largest_force_left_eV/Å": 0.005}, "electrons_in_r²SCAN": {"net_spin_μB": 0, "least_gap_within_one_spin_at_the_k_point_eV": 2.44, "energies_of_other_net_spins_above_it_unrelaxed_eV": {"2 μB": 2.4}}, "top_of_the_host's_phonon_bands_in_r²SCAN": "956 cm⁻¹, from the force constants of a perfect cell of 160 sites. Those lack the long-range field of the longest longitudinal optical waves, which may lie higher, or in a gap. Without that field a gap among the optical bands can also close, and a mode in it then isn't listed.", "local_modes": "In r²SCAN none was found about O#1, whose motion is shared among the host's own modes, or only weakly localised.", "light_atoms_in_r²SCAN": [{"atom": "O#1", "neighbours_Å": {"Si#2": 1.679, "Si#3": 1.683}, "angle_between_them_°": 140, "principal_axes": [{"axis": "-0.50 0.29 -0.82", "force_constant_eV/Å²": 36.3, "own_wavenumber_cm⁻¹": 786, "quartiles_cm⁻¹": [760, 880, 880]}, {"axis": "0.66 -0.49 -0.58", "force_constant_eV/Å²": 9.98, "own_wavenumber_cm⁻¹": 412, "quartiles_cm⁻¹": [310, 360, 450]}, {"axis": "0.56 0.82 -0.05", "force_constant_eV/Å²": 6.3, "own_wavenumber_cm⁻¹": 327, "quartiles_cm⁻¹": [220, 300, 360]}]}], "own_wavenumber_of_O#1_along_its_stiffest_axis": {"by_method_cm⁻¹": {"r²SCAN": 786, "HSE06": 790, "PBEsol": 745, "RPBE": 736}, "methods'_range_as_%_of_their_mean": 7.1}, "bonds_by_method_Å": {"mean from O#1 to Si#2 and Si#3": {"r²SCAN": 1.681, "HSE06": 1.679, "PBEsol": 1.698, "RPBE": 1.703}}, "host_crystal": {"primitive_cell_Å": ["3.0779 0.0000 0.0000", "-1.5390 2.6655 0.0000", "0.0000 0.0000 10.0772"], "supercell_matrices": {"96 sites": [[4, 2, 0], [-2, 2, 0], [1, 2, 1]]}}, "run_times": ["r²SCAN relaxation, force constants and local modes, in VASP, in the small cell (96 atoms): 840 s on 16 vCPUs (AMD EPYC).", "HSE06 relaxation and displacements, in VASP, in the small cell (96 atoms): 756 s on 32 vCPUs (AMD EPYC).", "PBEsol relaxation and displacements, in VASP, in the small cell (96 atoms): 179 s on 16 vCPUs (AMD EPYC).", "RPBE relaxation and displacements, in VASP, in the small cell (96 atoms): 546 s on 16 vCPUs (AMD EPYC).", "r²SCAN single point at another spin, in VASP, in the small cell (96 atoms): 159 s on 16 vCPUs (AMD EPYC)."]}